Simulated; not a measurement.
{"property": "energy of slip along a plane", "host": "GaN", "host_structure": "wurtzite", "slip": "slip by 1/3[1 -1 0 0] on (0 0 0 1), in the glide set", "condition": "+3% of normal strain", "series": ["The slip by 1/3[1 -1 0 0] on (0 0 0 1), in the glide set in wurtzite GaN, by normal strain"], "definition": "It's the generalised stacking-fault energy: the excess over the perfect crystal, for each unit of area, as the crystal above a plane slips on that below. Its highest value is the unstable fault energy, and isn't a dislocation's Peierls barrier. On the straight path the atoms and the cell relax only along the normal. No atom relaxes along the vector, and the plane keeps its smallest cell, so a lower route may exist. Where the plane has unlike gaps between its layers of atoms, the curve is for one of them, which the structure shows. The strain lies along the normal, with the plane's lattice held. Every functional's energy is at r²SCAN's constant normal stress, and counts the work done against that, which is most of the strain's effect, so their agreement on it says little.", "method": "r²SCAN, with plane waves and PAW, in a leaning periodic cell of 16 atoms with no vacuum, and one slip plane in its 21 Å. The learned potential PET-MAD mapped 77 shifts, up to 0.6 Å to either side of the straight path, in the unstrained neutral crystal. It found no route over 4% lower, and r²SCAN's top fell by under 2% when it was shaken and freed sideways. The plane waves faded out smoothly about a cutoff of 510 eV, with Gaussian smearing of 0.05 eV, and energies are taken to zero width. It was relaxed on 9×9×1 k-points, and its energy is on 14×14×1. The DFT code's search for lower electronic states ran on each final structure, and included magnetic ones. HSE06, PBEsol and LDA repeated the highest points and the end as single points on r²SCAN's structures, at 480, 480 and 480 eV. The structures were scaled by 1.000 for PBEsol and 0.991 for LDA, which brings the pure host to that functional's own volume. HSE06 took the coarser mesh, and its energies add r²SCAN's change from that to the finer one. There is no spin–orbit coupling, and no vibration or temperature. Neighbours are listed out to 2.37 Å, or to 1.22 times the nearest one's distance if that is more.", "known_errors": "The energy of slip hasn't been checked against measurements. Cells half as long again moved six curves' tops by 0.3% on average. A search on a wider grid, with about four times the points, found no lower unbroken path for any of 20 curves drawn at random. The effect of strain or of carriers hasn't been checked against measurements.", "geometry_r2SCAN": {"vector_in_the_printed_cells_ang": [0.0, 1.838, 0.0], "its_length_ang": 1.838, "gap_between_the_atomic_planes_ang": 0.678}, "straight_path": {"highest_energy_mJ_per_m2": {"r2SCAN": 1729, "HSE06": 1758, "PBEsol": 1647, "LDA": 1760}, "agreement": "The methods agree on the sign. They span 113, or 7% of their mean size.", "its_share_of_the_vector": 0.5, "steepest_slope_r2SCAN_GPa": 30.23, "curve_r2SCAN": {"share_of_the_vector": [0.1, 0.2, 0.3, 0.4, 0.5, 0.6, 0.7, 0.8, 0.9, 1.0], "energy_mJ_per_m2": [277, 811, 1301, 1619, 1729, 1631, 1325, 844, 317, 44.5], "restoring_stress_GPa": [25.75, 29.7, 22.56, 11.71, 0.33, -11.07, -21.99, -29.23, -25.46, 0.0], "expansion_along_the_normal_ang": [0.03, 0.06, 0.11, 0.14, 0.15, 0.14, 0.11, 0.07, 0.03, 0.01], "gap_on_the_mesh_eV": [2.29, 1.89, 1.59, 1.43, 1.37, 1.4, 1.54, 1.83, 2.22, 2.42], "shortest_distance_across_the_plane_ang": ["N–Ga 1.89", "N–Ga 1.85", "N–Ga 1.83", "N–Ga 1.82", "N–Ga 1.81", "N–Ga 1.82", "N–Ga 1.83", "N–Ga 1.85", "N–Ga 1.89", "N–Ga 1.96"]}, "at_the_highest_point_r2SCAN": {"on_the_coarser_mesh_mJ_per_m2": 1729, "nearest_inequivalent_atoms": [{"element": "N", "height_ang": -3.08, "neighbours_ang": "3 Ga at 1.963, 1 Ga at 1.978", "bader_charge_e": -1.65}, {"element": "Ga", "height_ang": -2.39, "neighbours_ang": "1 N at 1.953, 3 N at 1.963", "bader_charge_e": 1.67}, {"element": "N", "height_ang": -0.44, "neighbours_ang": "2 Ga at 1.815, 1 Ga at 1.953", "bader_charge_e": -1.62}, {"element": "Ga", "height_ang": 0.44, "neighbours_ang": "2 N at 1.815, 1 N at 1.975", "bader_charge_e": 1.6}, {"element": "N", "height_ang": 2.41, "neighbours_ang": "3 Ga at 1.963, 1 Ga at 1.975", "bader_charge_e": -1.65}, {"element": "Ga", "height_ang": 3.1, "neighbours_ang": "3 N at 1.963, 1 N at 1.978", "bader_charge_e": 1.65}], "cell_ang": [[3.184, 0.0, 0.0], [1.592, 2.757, 0.0], [0.0, 0.919, 21.508]], "atoms_ang": ["Ga 1.592 0.919 0.328", "N 1.592 0.919 2.306", "Ga 3.184 1.838 2.998", "N 3.184 1.838 4.976", "Ga 1.592 0.919 5.669", "N 1.592 0.919 7.646", "Ga 3.184 1.838 8.335", "N 3.184 1.838 10.288", "Ga 1.592 1.838 11.159", "N 1.592 1.838 13.134", "Ga 3.184 2.757 13.824", "N 3.184 2.757 15.802", "Ga 1.592 1.838 16.495", "N 1.592 1.838 18.473", "Ga 3.184 2.757 19.165", "N 3.184 2.757 21.143"]}}, "energy_at_the_straight_path's_end_mJ_per_m2": {"r2SCAN": 44.5, "HSE06": 58.5, "PBEsol": 36.8, "LDA": 35.8}, "perfect_crystal_r2SCAN": {"space_group": "P6_3mc (186)", "unstrained_cell_to_which_the_indices_refer": {"a_ang": 3.184, "b_ang": 3.184, "c_ang": 5.184, "alpha": 90.0, "beta": 90.0, "gamma": 120.0}, "bulk_modulus_at_fixed_shape_and_sites_GPa": 197, "unstrained_gap_eV": 2.37, "stress_xx_yy_zz_GPa_tension_positive": [2.4, 2.4, 11.4], "atoms": [{"element": "Ga", "neighbours_ang": "3 N at 1.959, 1 N at 1.992", "bader_charge_e": 1.65}, {"element": "N", "neighbours_ang": "3 Ga at 1.959, 1 Ga at 1.992", "bader_charge_e": -1.65}]}, "run_times": ["r²SCAN relaxation of the perfect crystal, in the DFT code (4 atoms): 12 s on 8 vCPUs (AMD EPYC).", "a search of paths of slip on the learned potential PET-MAD (12 atoms): 25 s on 16 vCPUs (AMD EPYC).", "r²SCAN single points of the perfect crystal, in the DFT code (16 atoms): 20 s on 8 vCPUs (AMD EPYC).", "r²SCAN relaxations and single points along a slip, in the DFT code, 2 runs (16 atoms): 39 to 211 s each on 16 vCPUs (AMD EPYC).", "HSE06 single points on r²SCAN's structures, in the DFT code (16 atoms): 22 s on one H100.", "PBEsol search for the perfect crystal's volume, in the DFT code (4 atoms): 4 s on 8 vCPUs (AMD EPYC).", "PBEsol single points on r²SCAN's structures, in the DFT code (16 atoms): 22 s on 16 vCPUs (AMD EPYC).", "LDA search for the perfect crystal's volume, in the DFT code (4 atoms): 4 s on 8 vCPUs (AMD EPYC).", "LDA single points on r²SCAN's structures, in the DFT code (16 atoms): 20 s on 16 vCPUs (AMD EPYC)."]}